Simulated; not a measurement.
{"material": "Fm-3m TiC(100) on R-3m KYS₂(10-11)", "family": "metals on semiconductors and insulators", "design": {"substrate": "KYS2", "film": "TiC", "fit": 1}, "method": "One abrupt interface between two stoichiometric slabs in vacuum, at 0 K, with the film strained to the substrate. Indices are on the axes of each space group's standard setting. Each crystal was relaxed beforehand in r²SCAN+rVV10 in VASP. The learned potential PET-MAD ranked its faces and endings, and with D3 chose the arrangement, and but for magnetic metals and some other magnets set the film's thinning and inner displacements and each slab's far face, which DFT holds as they are. r²SCAN+rVV10 in our DFT code (PAW, 480 eV, dipole correction) relaxed up to 6 Å on each side of the interface, and the same atoms of each slab alone, for up to three pairs of endings. The values are those of the pair with the highest work of separation less the cost of its two cuts, which is the potential's less what the bare slabs gain in DFT. Band edges are those of the unstrained bulk crystals in HSE06, plus any spin–orbit shift from r²SCAN in VASP, lined up by the atoms' potentials in each slab's middle, and followed to the interface along any field there.", "check_against_measurements": {"summary": "The barriers were compared with published measurements on 249 pairs, whatever face was measured and with a pair's two barriers related by its measured gap, and were 0.45 eV off for electrons and 0.53 for holes (root mean square), with the largest misses on wide gaps. Their differences between two substrates under one metal beat predicting none, though for electrons only narrowly without the gaps of over 5 eV, but those between two metals on one substrate didn't: they were 0.44 eV off against 0.38, though 70% of those measured at 0.2 eV or more had the right sign. The works were compared with those of 62 pairs, mostly from liquid drops on ceramics or glass and then raised by 28% (the median by which the solid metals' calculated surface energies exceed their liquids' measured surface tensions), and were 0.76 J/m² too high on average, most of all on nitrides, SiC and diamond, and their differences were worse than predicting none (1.04 against 0.54 J/m²). The dipole is unchecked. Where two metals' barriers were calculated to differ by 0.65 eV or more, the measured difference was typically a third of that, so a ranking of metals is the calculation's, and may not hold in real contacts. The 25 electron barriers that were calculated at 0.6 eV or less, with 1.5 eV or more for holes, were 0.5 eV too low on average. About a fifth of the library was added after this comparison: most of its magnets, ordered alloys and semimetals, every crystal of over 24 atoms, and those with Pr, Nd or a noble gas. Eleven electron barriers with those metals, seven of them Cr's, were then 0.77 eV off, or 0.43 without Cr on BN, which was 2.2 eV too low. Three more were stopped unfinished.", "properties": {"electron barrier": {"bar": "missed, with an error in a change of substrate of 0.63 eV, against a bar of 0.40 and 1.31 for predicting no change", "least_change_taken_as_resolved": "0.65 eV"}, "hole barrier": {"bar": "missed, with an error in a change of substrate of 0.80 eV, against a bar of 0.40 and 1.71 for predicting no change", "least_change_taken_as_resolved": "0.8 eV"}}, "failed": {"a barrier's change between two metals on one substrate": "an error of 0.44 eV, against a bar of 0.40 and 0.38 for predicting no change", "work of separation": "an error in a change of 1.04 J/m², against a bar of 0.45 and 0.54 for predicting no change"}}, "warnings": ["Nothing tests how far the two crystals would react in time, or whether this interface could be grown. Other faces, endings or oxygen contents can give very different values."], "caution": "Some of these results are doubtful; see the notes after them.", "substrate": {"formula": "KYS2", "space_group": "R-3m", "lattice_lengths_A": [4.027, 4.027, 21.817], "face": "(10-11)", "cells_in_the_ending": 2, "outer_planes_before_relaxing": "K, S₂ at 0.8 Å, Y₂ at 1.7 Å, S₂ at 2.6 Å", "on_the_relaxed_bare_face": "each element's outermost atom lies at a depth of 0.0 Å for K, 0.9 Å for S and 1.9 Å for Y", "hse06_gap_eV": 3.25, "r2scan_rvv10_gap_without_spin_orbit_coupling_eV": 2.68, "spin_orbit_coupling_included": true, "bare_ionisation_energy_eV": 5.11, "bare_electron_affinity_eV": 1.86}, "film": {"formula": "TiC", "space_group": "Fm-3m", "lattice_lengths_A": [4.326, 4.326, 4.326], "face": "(100)", "cells_in_the_ending": 1, "outer_planes_before_relaxing": "TiC, TiC at 2.2 Å", "on_the_relaxed_bare_face": "each element's outermost atom lies at a depth of 0.0 Å for C and 0.1 Å for Ti", "note": "The lattice lengths are the unstrained crystal's, and the bare levels the strained film's.", "bare_work_function_eV": 4.59}, "fit": "13 cells of TiC(100) on 4 of KYS₂(10-11), with [012] along [2-31-1], in 118.6 Å² and 252 atoms; the film is strained by −0.2% and −2.3% in the plane and +0.8% along its normal", "values": {"electron_barrier_eV": 1.32, "hole_barrier_eV": 1.93, "work_of_separation_J_per_m2": 0.31, "shortest_distance_across_A": 2.8, "interface_dipole_eV": 1.41}, "standard_errors": {}, "definitions": {"electron_barrier_eV": "The substrate's conduction edge less the Fermi level.", "hole_barrier_eV": "The Fermi level less the substrate's valence edge.", "work_of_separation_J_per_m2": "The energy to part the interface into two relaxed slabs, with the film still strained.", "shortest_distance_across_A": "The shortest distance between an atom of the substrate and one of the film.", "interface_dipole_eV": "How far joining raises the film's levels against the substrate's, from where a common vacuum level puts them."}, "search": ["the learned potential PET-MAD, with D3's dispersion, relaxed 32 placings, and has a work of separation of 0.38 J/m² for this one", "KYS₂(10-11) is made neutral by a partly filled outer plane, and ends, before relaxing and in 2 cells of its face, in K, S₂ at 0.8 Å, Y₂ at 1.7 Å, S₂ at 2.6 Å", "TiC ends, before relaxing and in one cell of its face, in TiC, TiC at 2.2 Å"], "other_endings": [], "bonding": "shortest distance across 2.80 Å (Ti–K, the film's atom first); contacts within 1.17 times their covalent radii and 0.7 Å of both atoms' shortest: Ti–K 2.5 per nm² at 2.80–3.29 Å, Ti–S 2.5 per nm² at 2.85–2.97 Å, C–K 2.5 per nm² at 2.85–3.20 Å, Ti–Y 2.5 per nm² at 4.03–4.08 Å", "structure": {"cell_A": [[-6.04, -7.365, 0.0], [10.066, -7.365, 0.0], [0.0, 0.0, 48.0]], "symbols": "K S S Y Y S S K K S S Y Y S S K K S S Y Y S S K K S S Y Y S S K K S S Y Y S S K K S S Y Y S S K K S S Y Y S S K K S S Y Y S S K K S S Y Y S S K K S S Y Y S S K K S S Y Y S S K K S S Y Y S S K Ti C Ti C Ti C Ti C Ti C Ti C Ti C Ti C Ti C Ti C Ti C Ti C Ti C Ti C Ti C Ti C Ti C Ti C Ti C Ti C Ti C Ti C Ti C Ti C Ti C Ti C Ti C Ti C Ti C Ti C Ti C Ti C Ti C Ti C Ti C Ti C Ti C Ti C Ti C Ti C Ti C Ti C Ti C Ti C Ti C Ti C Ti C Ti C Ti C Ti C Ti C Ti C Ti C Ti C Ti C Ti C Ti C Ti C Ti C Ti C Ti C Ti C Ti C Ti C Ti C Ti C Ti C Ti C Ti C Ti C Ti C Ti C Ti C Ti C Ti C Ti C Ti C Ti C", "substrate_atoms": 96, "positions_from_the_learned_potential_A": [[6.02, -10.41, 7.24], [8.02, -8.29, 8.11], [4.06, -8.22, 8.07], [4.01, -14.31, 9.14], [-2.0, -6.87, 9.19], [-4.05, -5.08, 9.87], [0.02, -5.15, 9.93], [-1.97, -2.82, 10.65], [3.99, -10.17, 10.63], [0.01, -0.49, 11.63], [6.03, -7.86, 11.64], [-4.03, -6.13, 12.46], [0.0, -6.15, 12.47], [-2.01, -4.51, 13.38], [4.03, -11.87, 13.38], [0.0, -2.2, 14.19], [6.04, -9.57, 14.19], [-4.03, -7.26, 15.0], [-0.0, -7.26, 15.0], [-2.01, -5.61, 15.91], [4.03, -12.97, 15.91], [0.0, -3.96, 16.82], [6.04, -11.32, 16.82], [4.03, -9.02, 17.63], [8.05, -9.02, 17.63], [-2.01, -6.71, 18.44], [4.03, -14.07, 18.44], [0.0, -5.06, 19.35], [-4.03, -5.06, 19.35], [4.03, -10.77, 20.27], [-2.01, -3.41, 20.27], [6.04, -8.47, 21.08], [0.0, -1.1, 21.08], [-0.0, -6.16, 21.88], [-4.03, -6.16, 21.88], [4.02, -11.89, 22.79], [-2.01, -4.51, 22.78], [6.02, -10.2, 23.69], [0.03, -2.85, 23.69], [8.14, -7.92, 24.54], [3.95, -7.89, 24.53], [4.01, -12.96, 25.32], [-2.0, -5.58, 25.26], [5.99, -11.29, 26.14], [0.06, -3.85, 26.18], [-2.03, -2.52, 27.05], [3.98, -9.7, 27.09], [6.11, -7.62, 27.29], [4.0, -3.04, 7.24], [-0.03, -8.29, 8.11], [-3.99, -8.22, 8.07], [2.0, -6.95, 9.14], [6.05, -6.87, 9.19], [4.01, -5.08, 9.87], [2.03, -12.51, 9.93], [0.04, -10.19, 10.65], [1.97, -2.81, 10.63], [2.02, -7.86, 11.63], [-2.02, -7.86, 11.64], [4.02, -6.13, 12.46], [8.06, -6.15, 12.47], [6.04, -4.51, 13.38], [2.01, -4.51, 13.38], [2.01, -9.57, 14.19], [-2.01, -9.57, 14.19], [4.03, -7.26, 15.0], [8.05, -7.26, 15.0], [6.04, -5.61, 15.91], [2.01, -5.61, 15.91], [2.01, -11.32, 16.82], [4.03, -3.96, 16.82], [2.01, -1.65, 17.63], [0.0, -9.02, 17.63], [6.04, -6.71, 18.44], [2.01, -6.71, 18.44], [2.01, -12.42, 19.35], [4.03, -5.06, 19.35], [2.01, -3.41, 20.27], [0.0, -10.77, 20.27], [-2.01, -8.47, 21.08], [2.01, -8.47, 21.08], [8.05, -6.16, 21.88], [4.03, -6.16, 21.88], [2.03, -4.52, 22.81], [6.03, -4.5, 22.79], [-2.02, -10.23, 23.75], [2.01, -10.21, 23.69], [0.07, -7.94, 24.59], [-4.07, -7.9, 24.56], [1.99, -5.63, 25.35], [6.06, -5.58, 25.26], [4.0, -3.99, 26.28], [2.03, -11.22, 26.19], [-0.02, -9.9, 27.21], [2.11, -2.37, 27.12], [-1.92, -7.55, 27.36], [1.55, -10.26, 40.66], [3.48, -9.41, 40.76], [3.48, -9.41, 38.55], [1.55, -10.26, 38.57], [1.55, -10.26, 36.39], [3.48, -9.41, 36.41], [3.48, -9.4, 34.22], [1.54, -10.26, 34.21], [1.55, -10.25, 32.03], [3.48, -9.41, 32.02], [3.5, -9.43, 29.8], [1.59, -10.28, 29.87], [-1.24, -9.12, 40.66], [0.7, -8.28, 40.76], [0.7, -8.27, 38.55], [-1.24, -9.13, 38.57], [-1.24, -9.12, 36.39], [0.7, -8.28, 36.41], [0.7, -8.28, 34.22], [-1.24, -9.13, 34.22], [-1.25, -9.15, 32.04], [0.7, -8.28, 32.01], [0.69, -8.28, 29.91], [-1.29, -9.09, 29.91], [-4.03, -7.99, 40.66], [-2.09, -7.14, 40.76], [-2.09, -7.14, 38.55], [-4.03, -7.99, 38.57], [-4.03, -7.99, 36.39], [-2.09, -7.14, 36.41], [-2.09, -7.15, 34.24], [-4.03, -8.0, 34.23], [-4.03, -8.01, 32.08], [-2.09, -7.14, 32.1], [-2.11, -7.13, 30.09], [-4.04, -7.96, 29.91], [9.29, -6.86, 40.66], [-4.88, -6.01, 40.76], [-4.88, -6.01, 38.55], [9.29, -6.86, 38.57], [9.29, -6.86, 36.39], [-4.88, -6.01, 36.41], [-4.88, -6.01, 34.24], [9.29, -6.86, 34.23], [9.3, -6.86, 32.1], [-4.88, -6.01, 32.08], [-4.88, -6.01, 30.0], [9.29, -6.87, 29.9], [6.5, -5.73, 40.66], [2.4, -12.24, 40.76], [2.4, -12.24, 38.55], [6.5, -5.73, 38.57], [6.5, -5.73, 36.39], [2.4, -12.24, 36.41], [2.39, -12.23, 34.23], [6.5, -5.72, 34.22], [6.49, -5.7, 32.06], [2.4, -12.24, 32.05], [2.41, -12.25, 30.0], [6.51, -5.72, 29.81], [3.72, -4.59, 40.66], [-0.39, -11.11, 40.76], [-0.39, -11.11, 38.55], [3.71, -4.59, 38.57], [3.71, -4.59, 36.39], [-0.39, -11.11, 36.41], [-0.39, -11.1, 34.22], [3.71, -4.59, 34.2], [3.72, -4.57, 32.04], [-0.39, -11.11, 32.0], [-0.37, -11.09, 29.81], [3.72, -4.58, 29.72], [0.93, -3.46, 40.66], [2.86, -2.61, 40.76], [2.86, -2.61, 38.55], [0.93, -3.46, 38.57], [0.93, -3.46, 36.39], [2.86, -2.61, 36.41], [2.87, -2.62, 34.22], [0.93, -3.47, 34.22], [0.94, -3.46, 32.05], [2.86, -2.62, 32.02], [2.83, -2.59, 29.82], [0.89, -3.48, 29.87], [-1.86, -2.33, 40.66], [0.08, -1.48, 40.76], [0.08, -1.48, 38.55], [-1.86, -2.33, 38.57], [-1.86, -2.33, 36.39], [0.08, -1.48, 36.41], [0.08, -1.48, 34.24], [-1.86, -2.33, 34.24], [-1.86, -2.33, 32.11], [0.08, -1.48, 32.06], [0.06, -1.47, 29.97], [-1.86, -2.31, 30.01], [5.42, -8.56, 40.66], [7.36, -7.71, 40.76], [7.36, -7.71, 38.55], [5.42, -8.56, 38.57], [5.42, -8.56, 36.39], [7.36, -7.71, 36.41], [7.35, -7.7, 34.24], [5.41, -8.56, 34.23], [5.4, -8.56, 32.07], [7.35, -7.7, 32.1], [7.38, -7.72, 30.07], [5.45, -8.54, 29.9], [2.63, -7.43, 40.66], [4.57, -6.58, 40.76], [4.57, -6.57, 38.55], [2.63, -7.43, 38.57], [2.63, -7.43, 36.39], [4.57, -6.58, 36.41], [4.56, -6.57, 34.22], [2.63, -7.43, 34.21], [2.63, -7.44, 32.04], [4.56, -6.56, 32.04], [4.56, -6.57, 29.99], [2.63, -7.43, 29.83], [-0.16, -6.29, 40.66], [1.78, -5.44, 40.76], [1.78, -5.44, 38.55], [-0.16, -6.29, 38.57], [-0.16, -6.29, 36.39], [1.78, -5.44, 36.41], [1.78, -5.44, 34.22], [-0.15, -6.3, 34.22], [-0.15, -6.3, 32.07], [1.79, -5.45, 32.02], [1.77, -5.45, 29.94], [-0.17, -6.3, 29.83], [-2.94, -5.16, 40.66], [-1.01, -4.31, 40.76], [-1.01, -4.31, 38.55], [-2.95, -5.16, 38.57], [-2.94, -5.16, 36.39], [-1.01, -4.31, 36.41], [-1.0, -4.31, 34.23], [-2.94, -5.16, 34.23], [-2.95, -5.15, 32.1], [-1.01, -4.32, 32.06], [-1.02, -4.3, 29.98], [-2.95, -5.15, 29.84], [4.33, -11.39, 40.66], [6.27, -10.54, 40.76], [6.27, -10.54, 38.55], [4.33, -11.39, 38.57], [4.33, -11.39, 36.39], [6.27, -10.54, 36.41], [6.27, -10.54, 34.24], [4.33, -11.39, 34.22], [4.33, -11.37, 32.07], [6.27, -10.54, 32.06], [6.29, -10.53, 29.98], [4.35, -11.42, 29.89]], "relaxed_positions_A": [[6.02, -10.41, 7.24], [8.02, -8.29, 8.11], [4.06, -8.22, 8.07], [4.01, -14.31, 9.14], [-2.0, -6.87, 9.19], [-4.05, -5.08, 9.87], [0.02, -5.15, 9.93], [-1.97, -2.82, 10.65], [3.99, -10.17, 10.63], [0.01, -0.49, 11.63], [6.03, -7.86, 11.64], [-4.03, -6.13, 12.46], [0.0, -6.15, 12.47], [-2.01, -4.51, 13.38], [4.03, -11.87, 13.38], [0.0, -2.2, 14.19], [6.04, -9.57, 14.19], [-4.03, -7.26, 15.0], [0.0, -7.26, 15.0], [-2.01, -5.61, 15.91], [4.03, -12.97, 15.91], [0.0, -3.96, 16.82], [6.04, -11.32, 16.82], [4.03, -9.02, 17.63], [8.05, -9.02, 17.63], [-2.01, -6.71, 18.44], [4.03, -14.07, 18.44], [0.0, -5.06, 19.35], [-4.03, -5.06, 19.35], [4.03, -10.77, 20.27], [-2.01, -3.41, 20.27], [6.04, -8.47, 21.08], [0.0, -1.1, 21.08], [0.0, -6.16, 21.88], [-4.03, -6.16, 21.88], [4.02, -11.9, 22.78], [-2.01, -4.52, 22.76], [6.02, -10.2, 23.65], [0.02, -2.84, 23.65], [8.13, -7.91, 24.52], [3.94, -7.89, 24.53], [4.0, -12.96, 25.33], [-2.0, -5.58, 25.25], [6.0, -11.27, 26.09], [0.04, -3.83, 26.12], [-2.04, -2.5, 26.99], [3.99, -9.73, 27.08], [6.08, -7.62, 27.31], [4.0, -3.04, 7.24], [-0.03, -8.29, 8.11], [-3.99, -8.22, 8.07], [2.0, -6.95, 9.14], [6.05, -6.87, 9.19], [4.01, -5.08, 9.87], [2.03, -12.51, 9.93], [0.04, -10.19, 10.65], [1.97, -2.81, 10.63], [2.02, -7.86, 11.63], [-2.02, -7.86, 11.64], [4.02, -6.13, 12.46], [8.06, -6.15, 12.47], [6.04, -4.51, 13.38], [2.01, -4.51, 13.38], [2.01, -9.57, 14.19], [-2.01, -9.57, 14.19], [4.03, -7.26, 15.0], [8.05, -7.26, 15.0], [6.04, -5.61, 15.91], [2.01, -5.61, 15.91], [2.01, -11.32, 16.82], [4.03, -3.96, 16.82], [2.01, -1.65, 17.63], [0.0, -9.02, 17.63], [6.04, -6.71, 18.44], [2.01, -6.71, 18.44], [2.01, -12.42, 19.35], [4.03, -5.06, 19.35], [2.01, -3.41, 20.27], [0.0, -10.77, 20.27], [-2.01, -8.47, 21.08], [2.01, -8.47, 21.08], [8.05, -6.16, 21.88], [4.03, -6.16, 21.88], [2.02, -4.53, 22.8], [6.03, -4.51, 22.77], [-2.02, -10.22, 23.71], [2.01, -10.21, 23.65], [0.06, -7.93, 24.58], [-4.08, -7.9, 24.56], [1.98, -5.62, 25.34], [6.06, -5.59, 25.24], [4.0, -3.97, 26.2], [2.03, -11.22, 26.12], [-0.02, -9.92, 27.18], [2.1, -2.41, 27.11], [-1.92, -7.59, 27.37], [1.55, -10.25, 40.72], [3.49, -9.4, 40.83], [3.49, -9.4, 38.62], [1.55, -10.25, 38.63], [1.55, -10.25, 36.46], [3.49, -9.4, 36.47], [3.48, -9.4, 34.28], [1.55, -10.25, 34.27], [1.55, -10.25, 32.1], [3.49, -9.4, 32.09], [3.51, -9.42, 29.87], [1.58, -10.27, 29.91], [-1.24, -9.12, 40.72], [0.7, -8.27, 40.83], [0.7, -8.27, 38.62], [-1.24, -9.12, 38.63], [-1.24, -9.12, 36.46], [0.7, -8.27, 36.47], [0.7, -8.27, 34.29], [-1.24, -9.12, 34.28], [-1.24, -9.14, 32.11], [0.7, -8.27, 32.08], [0.69, -8.27, 29.97], [-1.27, -9.08, 29.94], [-4.03, -7.98, 40.72], [-2.09, -7.13, 40.83], [-2.09, -7.13, 38.62], [-4.03, -7.99, 38.63], [-4.03, -7.98, 36.46], [-2.09, -7.14, 36.47], [-2.09, -7.14, 34.3], [-4.02, -7.99, 34.29], [-4.03, -8.0, 32.15], [-2.09, -7.13, 32.14], [-2.1, -7.12, 30.13], [-4.03, -7.96, 29.93], [9.29, -6.85, 40.72], [-4.88, -6.0, 40.83], [-4.88, -6.0, 38.62], [9.29, -6.85, 38.63], [9.29, -6.85, 36.46], [-4.88, -6.0, 36.47], [-4.88, -6.0, 34.3], [9.29, -6.85, 34.29], [9.3, -6.85, 32.17], [-4.88, -6.0, 32.12], [-4.88, -6.0, 30.04], [9.3, -6.86, 29.92], [6.51, -5.72, 40.72], [2.4, -12.23, 40.83], [2.4, -12.23, 38.62], [6.5, -5.72, 38.63], [6.5, -5.72, 36.46], [2.4, -12.24, 36.47], [2.4, -12.23, 34.3], [6.5, -5.71, 34.27], [6.5, -5.7, 32.15], [2.4, -12.23, 32.11], [2.42, -12.25, 30.05], [6.52, -5.72, 29.85], [3.72, -4.58, 40.72], [-0.39, -11.1, 40.83], [-0.38, -11.1, 38.62], [3.72, -4.59, 38.63], [3.72, -4.58, 36.46], [-0.38, -11.1, 36.47], [-0.38, -11.1, 34.28], [3.72, -4.59, 34.27], [3.72, -4.57, 32.11], [-0.39, -11.1, 32.06], [-0.37, -11.08, 29.88], [3.71, -4.59, 29.8], [0.93, -3.45, 40.72], [2.87, -2.6, 40.83], [2.87, -2.6, 38.62], [0.93, -3.45, 38.63], [0.93, -3.45, 36.46], [2.87, -2.6, 36.47], [2.87, -2.61, 34.29], [0.93, -3.46, 34.28], [0.94, -3.46, 32.13], [2.86, -2.61, 32.08], [2.83, -2.59, 29.9], [0.89, -3.47, 29.92], [-1.86, -2.32, 40.72], [0.08, -1.47, 40.83], [0.08, -1.47, 38.62], [-1.86, -2.32, 38.63], [-1.86, -2.32, 36.46], [0.08, -1.47, 36.47], [0.08, -1.47, 34.3], [-1.86, -2.32, 34.29], [-1.85, -2.32, 32.17], [0.09, -1.47, 32.11], [0.07, -1.47, 30.02], [-1.85, -2.31, 30.02], [5.42, -8.55, 40.72], [7.36, -7.7, 40.83], [7.36, -7.7, 38.62], [5.42, -8.55, 38.63], [5.42, -8.55, 36.46], [7.36, -7.7, 36.47], [7.35, -7.7, 34.3], [5.42, -8.55, 34.28], [5.4, -8.56, 32.14], [7.36, -7.69, 32.14], [7.37, -7.7, 30.11], [5.45, -8.54, 29.94], [2.63, -7.42, 40.72], [4.57, -6.57, 40.83], [4.57, -6.57, 38.62], [2.63, -7.42, 38.63], [2.63, -7.42, 36.46], [4.57, -6.57, 36.47], [4.56, -6.57, 34.29], [2.63, -7.42, 34.27], [2.63, -7.43, 32.12], [4.57, -6.56, 32.09], [4.57, -6.56, 30.04], [2.64, -7.42, 29.87], [-0.15, -6.28, 40.72], [1.78, -5.44, 40.83], [1.78, -5.43, 38.62], [-0.15, -6.29, 38.63], [-0.15, -6.28, 36.46], [1.78, -5.44, 36.47], [1.79, -5.44, 34.29], [-0.15, -6.29, 34.28], [-0.14, -6.29, 32.16], [1.78, -5.44, 32.08], [1.77, -5.45, 29.99], [-0.17, -6.29, 29.86], [-2.94, -5.15, 40.72], [-1.0, -4.3, 40.83], [-1.0, -4.3, 38.62], [-2.94, -5.15, 38.63], [-2.94, -5.15, 36.46], [-1.0, -4.3, 36.47], [-1.0, -4.3, 34.3], [-2.94, -5.15, 34.29], [-2.94, -5.15, 32.17], [-1.0, -4.31, 32.12], [-1.02, -4.3, 30.03], [-2.95, -5.15, 29.9], [4.34, -11.38, 40.72], [6.27, -10.53, 40.83], [6.27, -10.53, 38.62], [4.34, -11.38, 38.63], [4.34, -11.38, 36.46], [6.27, -10.54, 36.47], [6.27, -10.53, 34.3], [4.33, -11.38, 34.28], [4.34, -11.37, 32.14], [6.27, -10.54, 32.12], [6.29, -10.53, 30.03], [4.35, -11.41, 29.92]], "largest_force_eV_per_A": 0.037}, "notes_on_the_results": {"known_limit": "Against measurements of liquid metals on crystals with a gap, this method's works of separation did worse than predicting no change. They are those of ideal, clean faces, and can be many times the measured ones, above all on diamond, SiC and nitrides. Our DFT code often warns that a k-mesh, which is shifted off Γ, lacks the crystal's symmetry. For 107 bulk crystals with that warning, the HSE06 gaps were within 0.1 eV of VASP's. Its effect on the slabs is untested. ", "warnings": ["KYS₂'s bare levels, and so the dipole, are those of its partly filled plane, and may be far from a real surface's. So may the line-up, where the crystals hardly bond."]}, "run_times": ["structure search with the learned potential PET-MAD and D3 (252 atoms): 364 s on 16 vCPUs (AMD EPYC).", "r²SCAN+rVV10 potentials and edges of a bulk crystal in our DFT code (4 atoms): 8 s on 16 vCPUs (Intel Xeon).", "HSE06 band edges of a bulk crystal in our DFT code (4 atoms): 9 s on 16 vCPUs (AMD EPYC).", "r²SCAN+rVV10 relaxation of a slab in our DFT code, 3 runs (96 to 252 atoms): 74 to 1,070 s each on 16 vCPUs (AMD EPYC).", "r²SCAN+rVV10 single point of a slab in our DFT code (252 atoms): 851 s on 60 vCPUs (Intel Xeon).", "r²SCAN+rVV10 single point of a slab in our DFT code, 2 runs (96 to 156 atoms): 163 to 520 s each on 16 vCPUs (AMD EPYC, Intel Xeon)."]}